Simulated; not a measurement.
{"material": "P6₃/mmc Zr₂InN(0001) on P-43m Cu₃TaSe₄(110)", "family": "metals on semiconductors and insulators", "design": {"substrate": "Cu3TaSe4", "film": "Zr2InN", "fit": 1}, "method": "One abrupt interface between two stoichiometric slabs in vacuum, at 0 K, with the film strained to the substrate. Indices are on the axes of each space group's standard setting. Each crystal was relaxed beforehand in r²SCAN+rVV10 in VASP. The learned potential PET-MAD ranked its faces and endings, and with D3 chose the arrangement, and but for magnetic metals and some other magnets set the film's thinning and inner displacements and each slab's far face, which DFT holds as they are. r²SCAN+rVV10 in our DFT code (PAW, 480 eV, dipole correction) relaxed up to 6 Å on each side of the interface, and the same atoms of each slab alone, for up to three pairs of endings. The values are those of the pair with the highest work of separation less the cost of its two cuts, which is the potential's less what the bare slabs gain in DFT. Band edges are those of the unstrained bulk crystals in HSE06, plus any spin–orbit shift from r²SCAN in VASP, lined up by the atoms' potentials in each slab's middle, and followed to the interface along any field there.", "check_against_measurements": {"summary": "The barriers were compared with published measurements on 249 pairs, whatever face was measured and with a pair's two barriers related by its measured gap, and were 0.45 eV off for electrons and 0.53 for holes (root mean square), with the largest misses on wide gaps. Their differences between two substrates under one metal beat predicting none, though for electrons only narrowly without the gaps of over 5 eV, but those between two metals on one substrate didn't: they were 0.44 eV off against 0.38, though 70% of those measured at 0.2 eV or more had the right sign. The works were compared with those of 62 pairs, mostly from liquid drops on ceramics or glass and then raised by 28% (the median by which the solid metals' calculated surface energies exceed their liquids' measured surface tensions), and were 0.76 J/m² too high on average, most of all on nitrides, SiC and diamond, and their differences were worse than predicting none (1.04 against 0.54 J/m²). The dipole is unchecked. Where two metals' barriers were calculated to differ by 0.65 eV or more, the measured difference was typically a third of that, so a ranking of metals is the calculation's, and may not hold in real contacts. The 25 electron barriers that were calculated at 0.6 eV or less, with 1.5 eV or more for holes, were 0.5 eV too low on average. About a fifth of the library was added after this comparison: most of its magnets, ordered alloys and semimetals, every crystal of over 24 atoms, and those with Pr, Nd or a noble gas. Eleven electron barriers with those metals, seven of them Cr's, were then 0.77 eV off, or 0.43 without Cr on BN, which was 2.2 eV too low. Three more were stopped unfinished.", "properties": {"electron barrier": {"bar": "missed, with an error in a change of substrate of 0.63 eV, against a bar of 0.40 and 1.31 for predicting no change", "least_change_taken_as_resolved": "0.65 eV"}, "hole barrier": {"bar": "missed, with an error in a change of substrate of 0.80 eV, against a bar of 0.40 and 1.71 for predicting no change", "least_change_taken_as_resolved": "0.8 eV"}}, "failed": {"a barrier's change between two metals on one substrate": "an error of 0.44 eV, against a bar of 0.40 and 0.38 for predicting no change", "work of separation": "an error in a change of 1.04 J/m², against a bar of 0.45 and 0.54 for predicting no change"}}, "known_limit": "Against measurements of liquid metals on crystals with a gap, this method's works of separation did worse than predicting no change. They are those of ideal, clean faces, and can be many times the measured ones, above all on diamond, SiC and nitrides.", "warnings": ["Nothing tests how far the two crystals would react in time, or whether this interface could be grown. Other faces, endings or oxygen contents can give very different values."], "caution": "Some of these results are doubtful; see the notes after them.", "substrate": {"formula": "Cu3TaSe4", "space_group": "P-43m", "lattice_lengths_A": [5.619, 5.619, 5.619], "face": "(110)", "cells_in_the_ending": 1, "outer_planes_before_relaxing": "CuSe, CuTaSe₂ at 2.0 Å (the cut goes through a plane of Cu₂Se₂, and leaves it partly filled, with CuSe)", "on_the_relaxed_bare_face": "each element's outermost atom lies at a depth of 0.0 Å for Se, 1.9 Å for Ta and 2.0 Å for Cu", "hse06_gap_eV": 2.39, "r2scan_rvv10_gap_without_spin_orbit_coupling_eV": 1.74, "spin_orbit_coupling_included": true, "bare_ionisation_energy_eV": 6.77, "bare_electron_affinity_eV": 4.38}, "film": {"formula": "Zr2InN", "space_group": "P6_3/mmc", "lattice_lengths_A": [3.285, 3.285, 14.876], "face": "(0001)", "cells_in_the_ending": 1, "outer_planes_before_relaxing": "Zr, N at 1.3 Å, Zr at 2.5 Å", "on_the_relaxed_bare_face": "each element's outermost atom lies at a depth of 0.0 Å for Zr, 1.3 Å for N and 5.0 Å for In", "note": "The lattice lengths are the unstrained crystal's, and the bare levels the strained film's.", "bare_work_function_eV": 4.58}, "fit": "10 cells of Zr₂InN(0001) on 2 of Cu₃TaSe₄(110), with [1-100] along [001], in 89.3 Å² and 160 atoms; the film is strained by −1.2% and −3.2% in the plane and +1.6% along its normal", "values": {"electron_barrier_eV": 0.79, "hole_barrier_eV": 1.61, "work_of_separation_J_per_m2": 2.58, "shortest_distance_across_A": 2.56, "interface_dipole_eV": -0.58}, "standard_errors": {}, "definitions": {"electron_barrier_eV": "The substrate's conduction edge less the Fermi level.", "hole_barrier_eV": "The Fermi level less the substrate's valence edge.", "work_of_separation_J_per_m2": "The energy to part the interface into two relaxed slabs, with the film still strained.", "shortest_distance_across_A": "The shortest distance between an atom of the substrate and one of the film.", "interface_dipole_eV": "How far joining raises the film's levels against the substrate's, from where a common vacuum level puts them."}, "search": ["the learned potential PET-MAD, with D3's dispersion, relaxed 32 placings of 2 pairs of endings, and has a work of separation of 2.54 J/m² for this one", "Cu₃TaSe₄ ends, before relaxing and in one cell of its face, in CuSe, CuTaSe₂ at 2.0 Å (the cut goes through a plane of Cu₂Se₂, and leaves it partly filled, with CuSe)", "Zr₂InN ends, before relaxing and in one cell of its face, in Zr, N at 1.3 Å, Zr at 2.5 Å"], "other_endings": [], "bonding": "shortest distance across 2.56 Å (Zr–Se, the film's atom first); contacts within 1.17 times their covalent radii and 0.7 Å of both atoms' shortest: Zr–Se 17.9 per nm² at 2.56–3.17 Å, Zr–Cu 10.1 per nm² at 2.71–3.22 Å, Zr–Ta 4.5 per nm² at 2.98–3.25 Å", "structure": {"cell_A": [[5.619, 0.0, 0.0], [0.0, 15.894, 0.0], [0.0, 0.0, 48.0]], "symbols": "Se Cu Cu Ta Se Se Se Cu Cu Se Cu Ta Se Se Se Cu Cu Se Cu Ta Se Se Se Cu Cu Se Cu Ta Se Se Se Cu Cu Se Cu Ta Se Se Cu Se Se Cu Cu Ta Se Se Se Cu Cu Se Cu Ta Se Se Se Cu Cu Se Cu Ta Se Se Se Cu Cu Se Cu Ta Se Se Se Cu Cu Se Cu Ta Se Se Cu Se In Zr N Zr In Zr N Zr In Zr N Zr In Zr N Zr In Zr N Zr In Zr N Zr In Zr N Zr In Zr N Zr In Zr N Zr In Zr N Zr In Zr N Zr In Zr N Zr In Zr N Zr In Zr N Zr In Zr N Zr In Zr N Zr In Zr N Zr In Zr N Zr In Zr N Zr In Zr N Zr", "substrate_atoms": 80, "positions_from_the_learned_potential_A": [[4.29, 4.2, 7.46], [3.06, 6.09, 7.95], [0.01, 4.0, 9.47], [2.81, 3.97, 9.42], [1.39, 6.02, 9.57], [1.41, 2.01, 9.4], [4.22, 0.0, 11.44], [2.75, 1.96, 11.42], [2.86, 5.93, 11.49], [4.2, 3.93, 11.44], [0.0, 0.0, 13.44], [2.81, 0.0, 13.44], [1.4, 2.0, 13.44], [1.4, 5.95, 13.44], [4.22, 3.97, 15.42], [2.81, 5.96, 15.43], [2.81, 1.99, 15.43], [4.22, 0.0, 15.44], [0.0, 3.97, 17.41], [2.81, 3.97, 17.41], [1.4, 5.97, 17.41], [1.4, 1.98, 17.41], [4.22, 0.0, 19.39], [2.81, 1.99, 19.4], [2.81, 5.96, 19.4], [4.22, 3.97, 19.41], [0.0, 0.0, 21.39], [2.81, 0.0, 21.39], [1.4, 2.0, 21.39], [1.4, 5.95, 21.39], [4.31, 4.12, 23.25], [2.77, 5.94, 23.35], [3.01, 2.12, 23.2], [4.29, 0.01, 23.32], [1.16, 3.82, 23.32], [2.92, 3.98, 25.38], [2.12, 6.35, 25.79], [3.07, 1.51, 25.97], [4.89, 7.88, 25.74], [0.3, 3.29, 25.92], [4.29, 12.15, 7.46], [3.06, 14.04, 7.95], [0.01, 11.94, 9.47], [2.81, 11.91, 9.42], [1.39, 13.97, 9.57], [1.41, 9.96, 9.4], [4.22, 7.95, 11.44], [2.75, 9.91, 11.42], [2.86, 13.88, 11.49], [4.2, 11.88, 11.44], [0.0, 7.95, 13.44], [2.81, 7.95, 13.44], [1.4, 9.94, 13.44], [1.4, 13.9, 13.44], [4.22, 11.92, 15.42], [2.81, 13.91, 15.43], [2.81, 9.93, 15.43], [4.22, 7.95, 15.44], [0.0, 11.92, 17.41], [2.81, 11.92, 17.41], [1.4, 13.92, 17.41], [1.4, 9.92, 17.41], [4.22, 7.95, 19.39], [2.81, 9.93, 19.4], [2.81, 13.91, 19.4], [4.22, 11.92, 19.41], [0.0, 7.95, 21.39], [2.81, 7.95, 21.39], [1.4, 9.94, 21.39], [1.4, 13.9, 21.39], [4.25, 11.76, 23.51], [2.9, 13.78, 23.25], [2.79, 9.91, 23.38], [4.27, 7.94, 23.38], [5.41, 11.6, 25.74], [2.7, 11.97, 25.45], [0.98, 13.67, 24.86], [1.74, 9.66, 25.72], [0.3, 15.89, 25.84], [3.71, 14.24, 26.11], [3.1, 7.92, 40.54], [4.05, 9.52, 38.01], [4.99, 7.93, 36.75], [3.12, 7.93, 35.46], [4.07, 9.52, 32.97], [3.1, 7.92, 30.45], [4.95, 7.94, 29.17], [3.97, 9.55, 27.82], [3.1, 11.09, 40.54], [4.05, 12.7, 38.01], [4.99, 11.11, 36.75], [3.12, 11.11, 35.46], [4.07, 12.7, 32.97], [3.11, 11.07, 30.53], [4.96, 11.04, 29.27], [4.04, 12.63, 28.09], [0.29, 9.5, 40.54], [1.24, 11.11, 38.01], [2.18, 9.52, 36.75], [0.31, 9.52, 35.46], [1.26, 11.11, 32.97], [0.28, 9.48, 30.48], [2.16, 9.49, 29.2], [1.23, 11.1, 28.03], [3.1, 14.27, 40.54], [4.05, 15.88, 38.01], [4.99, 14.29, 36.75], [3.12, 14.29, 35.46], [4.07, 15.88, 32.97], [3.11, 14.3, 30.5], [5.03, 14.29, 29.24], [4.09, 15.89, 28.02], [0.29, 12.68, 40.54], [1.24, 14.29, 38.01], [2.18, 12.7, 36.75], [0.31, 12.7, 35.46], [1.26, 14.29, 32.97], [0.31, 12.7, 30.51], [2.17, 12.69, 29.28], [1.26, 14.22, 27.77], [3.1, 1.56, 40.54], [4.05, 3.16, 38.01], [4.99, 1.57, 36.75], [3.12, 1.57, 35.46], [4.07, 3.16, 32.97], [3.11, 1.58, 30.5], [5.01, 1.59, 29.24], [4.06, 3.18, 27.97], [0.29, 15.86, 40.54], [1.24, 1.57, 38.01], [2.18, 15.88, 36.75], [0.31, 15.88, 35.46], [1.26, 1.57, 32.97], [0.34, 15.87, 30.49], [2.17, 15.85, 29.17], [1.25, 1.58, 27.92], [3.1, 4.74, 40.54], [4.05, 6.34, 38.01], [4.99, 4.75, 36.75], [3.12, 4.75, 35.46], [4.07, 6.34, 32.97], [3.11, 4.76, 30.5], [4.97, 4.77, 29.19], [3.99, 6.35, 27.86], [0.29, 3.15, 40.54], [1.24, 4.75, 38.01], [2.18, 3.16, 36.75], [0.31, 3.16, 35.46], [1.26, 4.75, 32.97], [0.31, 3.17, 30.5], [2.18, 3.17, 29.22], [1.26, 4.77, 27.94], [0.29, 6.33, 40.54], [1.24, 7.93, 38.01], [2.18, 6.34, 36.75], [0.31, 6.34, 35.46], [1.26, 7.93, 32.97], [0.29, 6.34, 30.46], [2.18, 6.36, 29.2], [1.18, 7.92, 27.83]], "relaxed_positions_A": [[4.29, 4.2, 7.46], [3.06, 6.09, 7.95], [0.01, 4.0, 9.47], [2.81, 3.97, 9.42], [1.39, 6.02, 9.57], [1.41, 2.01, 9.4], [4.22, 0.0, 11.44], [2.75, 1.96, 11.42], [2.86, 5.93, 11.49], [4.2, 3.93, 11.44], [0.0, 0.0, 13.44], [2.81, 0.0, 13.44], [1.4, 2.0, 13.44], [1.4, 5.95, 13.44], [4.22, 3.97, 15.42], [2.81, 5.96, 15.43], [2.81, 1.99, 15.43], [4.22, 0.0, 15.44], [0.0, 3.97, 17.41], [2.81, 3.97, 17.41], [1.4, 5.97, 17.41], [1.4, 1.98, 17.41], [4.22, 0.0, 19.39], [2.81, 1.99, 19.4], [2.81, 5.96, 19.4], [4.22, 3.97, 19.41], [0.0, 0.0, 21.39], [2.81, 0.0, 21.39], [1.4, 2.0, 21.39], [1.4, 5.95, 21.39], [4.41, 4.13, 23.21], [2.76, 5.9, 23.37], [3.01, 2.18, 23.2], [4.26, 0.04, 23.33], [1.16, 3.86, 23.63], [3.1, 4.0, 25.42], [2.2, 6.31, 25.85], [3.06, 1.52, 26.06], [4.86, 7.84, 25.84], [0.26, 3.25, 26.02], [4.29, 12.15, 7.46], [3.06, 14.04, 7.95], [0.01, 11.94, 9.47], [2.81, 11.91, 9.42], [1.39, 13.97, 9.57], [1.41, 9.96, 9.4], [4.22, 7.95, 11.44], [2.75, 9.91, 11.42], [2.86, 13.88, 11.49], [4.2, 11.88, 11.44], [0.0, 7.95, 13.44], [2.81, 7.95, 13.44], [1.4, 9.94, 13.44], [1.4, 13.9, 13.44], [4.22, 11.92, 15.42], [2.81, 13.91, 15.43], [2.81, 9.93, 15.43], [4.22, 7.95, 15.44], [0.0, 11.92, 17.41], [2.81, 11.92, 17.41], [1.4, 13.92, 17.41], [1.4, 9.92, 17.41], [4.22, 7.95, 19.39], [2.81, 9.93, 19.4], [2.81, 13.91, 19.4], [4.22, 11.92, 19.41], [0.0, 7.95, 21.39], [2.81, 7.95, 21.39], [1.4, 9.94, 21.39], [1.4, 13.9, 21.39], [4.18, 11.77, 23.55], [2.86, 13.8, 23.29], [2.76, 9.89, 23.44], [4.25, 7.95, 23.38], [5.35, 11.56, 25.83], [2.61, 11.99, 25.49], [0.9, 13.67, 24.83], [1.77, 9.63, 25.78], [0.31, 15.76, 25.99], [3.63, 14.22, 26.17], [3.12, 7.86, 40.68], [4.08, 9.46, 38.14], [5.01, 7.87, 36.88], [3.14, 7.88, 35.59], [4.09, 9.46, 33.1], [3.13, 7.88, 30.56], [4.99, 7.89, 29.28], [4.04, 9.5, 27.94], [3.12, 11.04, 40.68], [4.08, 12.64, 38.14], [5.01, 11.05, 36.88], [3.14, 11.05, 35.59], [4.09, 12.64, 33.1], [3.13, 11.02, 30.62], [4.99, 11.0, 29.38], [4.07, 12.57, 28.14], [0.31, 9.45, 40.68], [1.27, 11.05, 38.14], [2.2, 9.46, 36.88], [0.33, 9.46, 35.59], [1.28, 11.05, 33.1], [0.31, 9.43, 30.59], [2.2, 9.43, 29.29], [1.24, 11.05, 28.12], [3.12, 14.22, 40.68], [4.08, 15.82, 38.14], [5.01, 14.23, 36.88], [3.14, 14.23, 35.59], [4.09, 15.82, 33.1], [3.14, 14.24, 30.61], [5.05, 14.23, 29.32], [4.1, 15.83, 28.11], [0.31, 12.63, 40.68], [1.27, 14.23, 38.14], [2.2, 12.64, 36.88], [0.33, 12.64, 35.59], [1.28, 14.23, 33.1], [0.31, 12.65, 30.62], [2.2, 12.63, 29.4], [1.32, 14.17, 27.93], [3.12, 1.5, 40.68], [4.08, 3.11, 38.14], [5.01, 1.52, 36.88], [3.14, 1.52, 35.59], [4.09, 3.11, 33.1], [3.13, 1.52, 30.62], [5.03, 1.52, 29.35], [4.06, 3.13, 28.11], [0.31, 15.81, 40.68], [1.27, 1.52, 38.14], [2.2, 15.82, 36.88], [0.33, 15.82, 35.59], [1.28, 1.52, 33.1], [0.36, 15.81, 30.59], [2.18, 15.8, 29.29], [1.24, 1.54, 28.03], [3.12, 4.68, 40.68], [4.08, 6.29, 38.14], [5.01, 4.7, 36.88], [3.14, 4.7, 35.59], [4.09, 6.28, 33.1], [3.13, 4.71, 30.59], [5.0, 4.73, 29.3], [4.04, 6.31, 27.98], [0.31, 3.09, 40.68], [1.27, 4.7, 38.14], [2.2, 3.11, 36.88], [0.33, 3.11, 35.59], [1.28, 4.7, 33.1], [0.33, 3.12, 30.6], [2.18, 3.13, 29.32], [1.29, 4.73, 28.01], [0.31, 6.27, 40.68], [1.27, 7.88, 38.14], [2.2, 6.29, 36.88], [0.33, 6.29, 35.59], [1.28, 7.87, 33.1], [0.32, 6.3, 30.56], [2.2, 6.33, 29.3], [1.19, 7.88, 27.89]], "largest_force_eV_per_A": 0.034}, "notes_on_the_results": {"warnings": ["Cu₃TaSe₄'s bare levels, and so the dipole, are those of its partly filled plane, and may be far from a real surface's. So may the line-up, where the crystals hardly bond.", "The joined cell has rearranged, moving an atom of Cu in Cu₃TaSe₄ by 3.4 Å, and another search could end elsewhere.", "Alone, the slab of Cu₃TaSe₄ has rearranged, moving an atom of Cu by 4.7 Å. Its bare levels are that slab's, and the work is measured against it."]}, "run_times": ["structure search with the learned potential PET-MAD and D3 (160 atoms): 286 s on 16 vCPUs (AMD EPYC).", "r²SCAN+rVV10 potentials and edges of a bulk crystal in our DFT code (8 atoms): 5 s on 16 vCPUs (AMD EPYC).", "HSE06 band edges of a bulk crystal in our DFT code (8 atoms): 12 s on 16 vCPUs (AMD EPYC).", "r²SCAN+rVV10 relaxation of a slab in our DFT code, 4 runs (80 to 160 atoms): 182 to 3,785 s each on 16 vCPUs (Intel Xeon).", "r²SCAN+rVV10 single point of a slab in our DFT code, 3 runs (80 to 160 atoms): 60 to 871 s each on 16 vCPUs (AMD EPYC, Intel Xeon)."]}